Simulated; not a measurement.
{"material": "Fd-3m YNi₂(111) on P6₃/mmc MoS₂(0001)", "family": "metals on semiconductors and insulators", "design": {"substrate": "MoS2", "film": "YNi2", "fit": 1}, "method": "One abrupt interface between two stoichiometric slabs in vacuum, at 0 K, with the film strained to the substrate. Indices are on the axes of each space group's standard setting. Each crystal was relaxed beforehand in r²SCAN+rVV10 in VASP. The learned potential PET-MAD ranked its faces and endings, and with D3 chose the arrangement, and but for magnetic metals and some other magnets set the film's thinning and inner displacements and each slab's far face, which DFT holds as they are. r²SCAN+rVV10 in our DFT code (PAW, 480 eV, dipole correction) relaxed up to 6 Å on each side of the interface, and the same atoms of each slab alone, for up to three pairs of endings. The values are those of the pair with the highest work of separation less the cost of its two cuts, which is the potential's less what the bare slabs gain in DFT. That pair's bare film is then compared, by its shape, with a table, made once beforehand, of the substrates that this library's calculations relaxed for the same cut of its face. Here the most like of them lies clearly above the lowest in a cell that tiles this one, of those with no more paired anions. So the film is also started from that lowest slab, strained to fit, and relaxed and run in the same way as the search's. It ends 0.21 J/m² lower, so the work of separation, the film's bare levels and the dipole are that film's. Band edges are those of the unstrained bulk crystals in HSE06, plus any spin–orbit shift, lined up by the atoms' potentials in each slab's middle, and followed to the interface along any field there. The spin–orbit shifts of MoS₂ are from r²SCAN in VASP.", "check_against_measurements": {"summary": "The barriers were compared with published measurements on 249 pairs, whatever face was measured and with a pair's two barriers related by its measured gap, and were 0.45 eV off for electrons and 0.53 for holes (root mean square), with the largest misses on wide gaps. Their differences between two substrates under one metal beat predicting none, though for electrons only narrowly without the gaps of over 5 eV, but those between two metals on one substrate didn't: they were 0.44 eV off against 0.38, though 70% of those measured at 0.2 eV or more had the right sign. The works were compared with those of 62 pairs, mostly from liquid drops on ceramics or glass and then raised by 28% (the median by which the solid metals' calculated surface energies exceed their liquids' measured surface tensions), and were 0.76 J/m² too high on average, most of all on nitrides, SiC and diamond, and their differences were worse than predicting none (1.04 against 0.54 J/m²). The dipole is unchecked. Where two metals' barriers were calculated to differ by 0.65 eV or more, the measured difference was typically a third of that, so a ranking of metals is the calculation's, and may not hold in real contacts. The 25 electron barriers that were calculated at 0.6 eV or less, with 1.5 eV or more for holes, were 0.5 eV too low on average. About a fifth of the library was added after this comparison: most of its magnets, ordered alloys and semimetals, every crystal of over 24 atoms, and those with Pr, Nd or a noble gas. Eleven electron barriers with those metals, seven of them Cr's, were then 0.77 eV off, or 0.43 without Cr on BN, which was 2.2 eV too low. Three more were stopped unfinished.", "properties": {"electron barrier": {"bar": "missed, with an error in a change of substrate of 0.63 eV, against a bar of 0.40 and 1.31 for predicting no change", "least_change_taken_as_resolved": "0.65 eV"}, "hole barrier": {"bar": "missed, with an error in a change of substrate of 0.80 eV, against a bar of 0.40 and 1.71 for predicting no change", "least_change_taken_as_resolved": "0.8 eV"}}, "failed": {"a barrier's change between two metals on one substrate": "an error of 0.44 eV, against a bar of 0.40 and 0.38 for predicting no change", "work of separation": "an error in a change of 1.04 J/m², against a bar of 0.45 and 0.54 for predicting no change"}}, "known_limit": "Against measurements of liquid metals on crystals with a gap, this method's works of separation did worse than predicting no change. They are those of ideal, clean faces, and can be many times the measured ones, above all on diamond, SiC and nitrides.", "warnings": ["Nothing tests how far the two crystals would react in time, or whether this interface could be grown. Other faces, endings or oxygen contents can give very different values."], "caution": "Some of these results are doubtful; see the notes after them.", "substrate": {"formula": "MoS2", "space_group": "P6_3/mmc", "lattice_lengths_A": [3.175, 3.175, 12.402], "face": "(0001)", "cells_in_the_ending": 1, "outer_planes_before_relaxing": "S, Mo at 1.6 Å", "on_the_relaxed_bare_face": "each element's outermost atom lies at a depth of 0.0 Å for S and 1.6 Å for Mo", "hse06_gap_eV": 1.45, "r2scan_rvv10_gap_without_spin_orbit_coupling_eV": 1.01, "spin_orbit_coupling_included": true, "bare_ionisation_energy_eV": 5.73, "bare_electron_affinity_eV": 4.29}, "film": {"formula": "YNi2", "space_group": "Fd-3m", "lattice_lengths_A": [7.101, 7.101, 7.101], "face": "(111)", "cells_in_the_ending": 1, "outer_planes_before_relaxing": "Ni, Y at 0.5 Å, Ni₃ at 2.0 Å", "on_the_relaxed_bare_face": "each element's outermost atom lies at a depth of 0.0 Å for Ni and 0.1 Å for Y", "note": "The lattice lengths are the unstrained crystal's, and the bare levels the strained film's.", "bare_work_function_eV": 3.54}, "fit": "3 cells of YNi₂(111) on 7 of MoS₂(0001), with [1-21] along [5-4-10], in 61.1 Å² and 138 atoms; the film is strained by −3.4% and −3.4% in the plane and +2.8% along its normal", "values": {"electron_barrier_eV": 0.57, "hole_barrier_eV": 0.88, "work_of_separation_J_per_m2": 1.53, "shortest_distance_across_A": 2.14, "interface_dipole_eV": -1.31}, "standard_errors": {}, "definitions": {"electron_barrier_eV": "The substrate's conduction edge less the Fermi level.", "hole_barrier_eV": "The Fermi level less the substrate's valence edge.", "work_of_separation_J_per_m2": "The energy to part the interface into two relaxed slabs, with the film still strained.", "shortest_distance_across_A": "The shortest distance between an atom of the substrate and one of the film.", "interface_dipole_eV": "How far joining raises the film's levels against the substrate's, from where a common vacuum level puts them."}, "search": ["the learned potential PET-MAD, with D3's dispersion, relaxed 48 placings of 3 pairs of endings, and has a work of separation of 2.13 J/m² for this one, against its own bare slabs", "MoS₂ ends, before relaxing and in one cell of its face, in S, Mo at 1.6 Å", "YNi₂ ends, before relaxing and in one cell of its face, in Ni, Y at 0.5 Å, Ni₃ at 2.0 Å"], "other_endings": ["with YNi₂ ending in Y, Ni₃ at 1.5 Å, the search's own cells rank 0.55 J/m² behind in the same DFT, and that pair was taken no further", "with YNi₂ ending in Y, Ni at 0.5 Å, Y at 1.0 Å, Ni₃ at 2.6 Å, the search's own cells rank 0.82 J/m² behind in the same DFT, and that pair was taken no further"], "bonding": "shortest distance across 2.14 Å (Ni–S, the film's atom first); contacts within 1.17 times their covalent radii and 0.7 Å of both atoms' shortest: Ni–S 4.9 per nm² at 2.14–2.15 Å, Y–S 9.8 per nm² at 2.64–2.88 Å", "structure": {"cell_A": [[-1.587, 8.248, 0.0], [-6.35, -5.499, 0.0], [0.0, 0.0, 50.4]], "symbols": "S Mo S S Mo S S Mo S S Mo S S Mo S S Mo S S Mo S S Mo S S Mo S S Mo S S Mo S S Mo S S Mo S S Mo S S Mo S S Mo S S Mo S S Mo S S Mo S S Mo S S Mo S S Mo S S Mo S S Mo S S Mo S S Mo S S Mo S S Mo S Y Ni Ni Ni Y Ni Y Ni Ni Ni Y Ni Y Ni Ni Ni Y Ni Y Ni Ni Ni Y Ni Y Ni Ni Ni Y Ni Y Ni Ni Ni Y Ni Y Ni Ni Ni Y Ni Y Ni Ni Ni Y Ni Y Ni Ni Ni Y Ni", "substrate_atoms": 84, "positions_from_the_learned_potential_A": [[-3.18, -1.83, 7.45], [-4.76, -0.92, 9.0], [-3.18, -1.83, 10.56], [-4.76, -0.92, 13.61], [-3.17, -1.83, 15.17], [-4.76, -0.92, 16.72], [-3.17, -1.83, 19.81], [-4.76, -0.92, 21.37], [-3.17, -1.83, 22.92], [-4.76, -0.93, 25.87], [-3.17, -1.84, 27.44], [-4.75, -0.92, 29.02], [-4.76, 0.92, 7.45], [-6.35, 1.83, 9.0], [-4.76, 0.92, 10.56], [-6.35, 1.83, 13.61], [-4.76, 0.92, 15.17], [-6.35, 1.83, 16.72], [-4.76, 0.92, 19.81], [-6.35, 1.83, 21.37], [-4.76, 0.92, 22.92], [-6.38, 1.81, 25.93], [-4.79, 0.89, 27.44], [-6.27, 1.89, 29.12], [-1.59, 0.92, 7.45], [-3.18, 1.83, 9.0], [-1.59, 0.92, 10.56], [-3.17, 1.83, 13.61], [-1.59, 0.92, 15.17], [-3.17, 1.83, 16.72], [-1.59, 0.92, 19.81], [-3.17, 1.83, 21.37], [-1.59, 0.92, 22.92], [-3.17, 1.83, 25.89], [-1.54, 0.9, 27.44], [-3.17, 1.83, 28.86], [-3.18, 3.67, 7.45], [-4.76, 4.58, 9.0], [-3.18, 3.67, 10.56], [-4.76, 4.58, 13.61], [-3.17, 3.67, 15.17], [-4.76, 4.58, 16.72], [-3.17, 3.67, 19.81], [-4.76, 4.58, 21.37], [-3.17, 3.67, 22.92], [-4.77, 4.58, 25.87], [-3.18, 3.71, 27.44], [-4.77, 4.58, 29.01], [-6.35, 3.67, 7.45], [-6.35, -3.67, 9.0], [-6.35, 3.67, 10.56], [-6.35, -3.67, 13.61], [-6.35, 3.67, 15.17], [-6.35, -3.67, 16.72], [-6.35, 3.67, 19.81], [-6.35, -3.67, 21.37], [-6.35, 3.67, 22.92], [-6.34, -3.66, 25.87], [-6.35, 3.66, 27.44], [-6.35, -3.66, 29.02], [-6.35, -1.83, 7.45], [-1.59, 4.58, 9.0], [-6.35, -1.83, 10.56], [-1.59, 4.58, 13.61], [-6.35, -1.83, 15.17], [-1.59, 4.58, 16.72], [-6.35, -1.83, 19.81], [-1.59, 4.58, 21.37], [-6.35, -1.83, 22.92], [-1.58, 4.62, 25.92], [-6.35, -1.83, 27.44], [-1.57, 4.48, 29.11], [-1.59, 6.42, 7.45], [-1.59, -0.92, 9.0], [-1.59, 6.42, 10.56], [-1.59, -0.92, 13.61], [-1.59, 6.42, 15.17], [-1.59, -0.92, 16.72], [-1.59, 6.42, 19.81], [-1.59, -0.92, 21.37], [-1.59, 6.42, 22.92], [-1.55, -0.94, 25.92], [-1.58, 6.41, 27.54], [-1.67, -0.88, 29.11], [-5.31, -0.02, 42.95], [-2.13, 2.74, 41.39], [-4.51, 2.27, 41.39], [-2.93, 0.45, 41.39], [-5.31, -0.02, 39.87], [-3.19, 1.82, 39.29], [-5.84, 2.73, 38.74], [-4.25, 0.9, 37.21], [-6.63, 0.44, 37.21], [-3.46, 3.19, 37.21], [-5.85, 2.73, 35.65], [-5.3, -0.02, 35.15], [-3.19, 1.82, 34.58], [-6.36, -0.93, 33.05], [-3.99, -0.48, 33.04], [-5.57, 1.34, 33.11], [-3.2, 1.81, 31.48], [-1.15, 3.69, 31.1], [-0.55, 0.9, 42.95], [-3.72, -1.84, 41.39], [-6.1, -2.31, 41.39], [-6.1, 4.11, 41.39], [-0.55, 0.9, 39.87], [-4.78, -2.77, 39.29], [-1.08, 3.65, 38.74], [-5.84, -3.68, 37.21], [-1.87, 1.36, 37.21], [-5.05, -1.39, 37.21], [-1.06, 3.66, 35.65], [-0.54, 0.91, 35.15], [-4.78, -2.77, 34.47], [-1.59, -0.01, 33.1], [-7.17, 3.2, 33.05], [-0.8, 2.28, 33.04], [-4.77, -2.77, 31.21], [-2.58, -0.88, 31.09], [-3.72, 4.56, 42.95], [-6.89, 1.82, 41.39], [-2.92, 6.86, 41.39], [-1.34, 5.03, 41.39], [-3.72, 4.57, 39.87], [-1.6, 6.4, 39.29], [-2.66, -0.93, 38.74], [-2.66, 5.48, 37.21], [-5.04, 5.02, 37.21], [-1.87, 7.78, 37.21], [-2.66, -0.95, 35.64], [-3.73, 4.57, 35.15], [-1.61, 6.4, 34.48], [-4.79, 3.65, 33.05], [-2.41, 4.12, 33.1], [-3.99, 5.93, 33.04], [-1.6, 6.4, 31.18], [-5.84, 2.63, 31.11]], "relaxed_positions_A": [[-3.18, -1.83, 7.45], [-4.76, -0.92, 9.0], [-3.18, -1.83, 10.56], [-4.76, -0.92, 13.61], [-3.17, -1.83, 15.17], [-4.76, -0.92, 16.72], [-3.17, -1.83, 19.81], [-4.76, -0.92, 21.37], [-3.17, -1.83, 22.92], [-4.77, -0.93, 25.91], [-3.19, -1.84, 27.48], [-4.76, -0.92, 29.06], [-4.76, 0.92, 7.45], [-6.35, 1.83, 9.0], [-4.76, 0.92, 10.56], [-6.35, 1.83, 13.61], [-4.76, 0.92, 15.17], [-6.35, 1.83, 16.72], [-4.76, 0.92, 19.81], [-6.35, 1.83, 21.37], [-4.76, 0.92, 22.92], [-6.4, 1.82, 25.97], [-4.8, 0.89, 27.47], [-6.26, 1.91, 29.19], [-1.59, 0.92, 7.45], [-3.18, 1.83, 9.0], [-1.59, 0.92, 10.56], [-3.17, 1.83, 13.61], [-1.59, 0.92, 15.17], [-3.17, 1.83, 16.72], [-1.59, 0.92, 19.81], [-3.17, 1.83, 21.37], [-1.59, 0.92, 22.92], [-3.18, 1.83, 25.92], [-1.55, 0.9, 27.47], [-3.18, 1.83, 28.9], [-3.18, 3.67, 7.45], [-4.76, 4.58, 9.0], [-3.18, 3.67, 10.56], [-4.76, 4.58, 13.61], [-3.17, 3.67, 15.17], [-4.76, 4.58, 16.72], [-3.17, 3.67, 19.81], [-4.76, 4.58, 21.37], [-3.17, 3.67, 22.92], [-4.77, 4.59, 25.9], [-3.18, 3.71, 27.46], [-4.76, 4.57, 29.06], [-6.35, 3.67, 7.45], [-6.35, -3.67, 9.0], [-6.35, 3.67, 10.56], [-6.35, -3.67, 13.61], [-6.35, 3.67, 15.17], [-6.35, -3.67, 16.72], [-6.35, 3.67, 19.81], [-6.35, -3.67, 21.37], [-6.35, 3.67, 22.92], [-6.34, -3.67, 25.91], [-6.35, 3.67, 27.48], [-6.36, -3.67, 29.06], [-6.35, -1.83, 7.45], [-1.59, 4.58, 9.0], [-6.35, -1.83, 10.56], [-1.59, 4.58, 13.61], [-6.35, -1.83, 15.17], [-1.59, 4.58, 16.72], [-6.35, -1.83, 19.81], [-1.59, 4.58, 21.37], [-6.35, -1.83, 22.92], [-1.57, 4.62, 25.97], [-6.34, -1.85, 27.48], [-1.56, 4.45, 29.2], [-1.59, 6.42, 7.45], [-1.59, -0.92, 9.0], [-1.59, 6.42, 10.56], [-1.59, -0.92, 13.61], [-1.59, 6.42, 15.17], [-1.59, -0.92, 16.72], [-1.59, 6.42, 19.81], [-1.59, -0.92, 21.37], [-1.59, 6.42, 22.92], [-1.56, -0.96, 25.98], [-1.59, 6.41, 27.58], [-1.71, -0.89, 29.19], [-5.3, -0.02, 43.05], [-2.13, 2.74, 41.49], [-4.51, 2.28, 41.49], [-2.92, 0.45, 41.49], [-5.3, -0.01, 39.97], [-3.19, 1.82, 39.38], [-5.83, 2.74, 38.84], [-4.24, 0.9, 37.31], [-6.63, 0.44, 37.31], [-3.45, 3.2, 37.31], [-5.86, 2.74, 35.76], [-5.3, -0.03, 35.21], [-3.19, 1.82, 34.67], [-6.34, -0.92, 33.1], [-3.97, -0.48, 33.1], [-5.56, 1.35, 33.18], [-3.18, 1.81, 31.54], [-1.15, 3.73, 31.17], [-0.54, 0.9, 43.05], [-3.71, -1.84, 41.49], [-6.09, -2.31, 41.49], [-6.09, 4.11, 41.49], [-0.54, 0.9, 39.97], [-4.77, -2.76, 39.38], [-1.07, 3.65, 38.84], [-5.83, -3.68, 37.31], [-1.86, 1.36, 37.31], [-5.04, -1.39, 37.31], [-1.06, 3.67, 35.76], [-0.53, 0.91, 35.21], [-4.78, -2.76, 34.54], [-1.59, -0.01, 33.17], [-7.17, 3.2, 33.1], [-0.8, 2.29, 33.09], [-4.77, -2.77, 31.27], [-2.56, -0.89, 31.17], [-3.72, 4.57, 43.05], [-6.89, 1.82, 41.49], [-2.92, 6.86, 41.49], [-1.33, 5.03, 41.49], [-3.72, 4.57, 39.97], [-1.6, 6.4, 39.38], [-2.66, -0.93, 38.84], [-2.66, 5.49, 37.31], [-5.04, 5.03, 37.31], [-1.87, 7.78, 37.31], [-2.66, -0.95, 35.76], [-3.73, 4.57, 35.21], [-1.6, 6.4, 34.56], [-4.79, 3.65, 33.09], [-2.41, 4.12, 33.17], [-3.99, 5.93, 33.1], [-1.6, 6.4, 31.25], [-5.84, 2.62, 31.17]], "largest_force_eV_per_A": 0.037}, "notes_on_the_results": {"warnings": ["Alone, the slab of YNi₂ has rearranged, moving an atom of Ni by 2.5 Å. Its bare levels are that slab's, and the work is measured against it.", "The joined cell is the search's own, and wasn't started again from the lower bare film, so it may not be the lowest. A lower one would have a higher work, and could have another line-up and dipole.", "The comparison with measurements had each search's own bare slabs and joined cell, so it doesn't test a work that is found this way."]}, "run_times": ["structure search with the learned potential PET-MAD and D3 (138 atoms): 161 s on 16 vCPUs (Intel Xeon).", "r²SCAN+rVV10 potentials and edges of a bulk crystal in our DFT code (6 atoms): 5 s on 16 vCPUs (Intel Xeon).", "HSE06 band edges of a bulk crystal in our DFT code (6 atoms): 6 s on 16 vCPUs (AMD EPYC).", "r²SCAN+rVV10 relaxation of a slab in our DFT code, 7 runs (54 to 138 atoms): 29 to 424 s each on 16 vCPUs (AMD EPYC).", "r²SCAN+rVV10 single point of a slab in our DFT code, 3 runs (138 atoms): 380 to 396 s each on 60 vCPUs (AMD EPYC).", "r²SCAN+rVV10 single point of a slab in our DFT code, 4 runs (54 to 84 atoms): 65 to 167 s each on 16 vCPUs (AMD EPYC).", "r²SCAN+rVV10 relaxation of the film that starts from the table's slab in our DFT code (54 atoms): 130 s on 16 vCPUs (Intel Xeon).", "r²SCAN+rVV10 single point of the film that starts from the table's slab in our DFT code (54 atoms): 245 s on 16 vCPUs (Intel Xeon).", "HSE06 band edges of MoS₂, at listed points and over the zone, in our DFT code (6 atoms): 10 s on 16 vCPUs (AMD EPYC)."]}